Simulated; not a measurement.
{"series": "Ordered monolayers: R–C≡CH → RCC* + ½ H₂; bare Ru(0001); 4.54 molecules per nm²", "what_changes": "the tail", "about": "These values are gathered from the members' own records, and the series may have further members that aren't given here. A pair of members is compared in the methods that have both. The methods disagree on it if two put it in opposite orders, each by more than any stated margin, and it's otherwise too close to tell if one is within that margin. Signs are counted likewise. A percentage is null where the mean size is within the margin. Agreement between methods doesn't show that they're right.", "quantities": [{"quantity": "the energy of the equation, per molecule, in eV", "methods_and_checks": ["Plane-wave PAW DFT in VASP 6.6.1, at 0 K with no vibrations. rev-vdW-DF2 relaxed the structures, and r²SCAN+rVV10, optB88-vdW and BEEF-vdW are single points on those. These calculations missed our marks against measured monolayers, as their changes of work function are off by 69 to 87%, mostly too negative, and their energies are unchecked. A second, harder search of 55 random layers found a packing over 0.1 eV lower for 3 of them, by up to 0.3 eV (16%). It moved their changes of work function, which depend strongly on the packing, by about 0.14 eV (12%) on average, and by up to 1.6 eV."], "members": [{"member": "R = butyl", "rev-vdW-DF2": -2.73, "r²SCAN+rVV10": -2.94, "optB88-vdW": -2.65, "BEEF-vdW": -2.08}, {"member": "R = phenyl", "rev-vdW-DF2": -2.76, "r²SCAN+rVV10": -3.0, "optB88-vdW": -2.67, "BEEF-vdW": -2.05}, {"member": "R = dodecyl", "rev-vdW-DF2": -3.43, "r²SCAN+rVV10": -3.62, "optB88-vdW": -3.61, "BEEF-vdW": -2.71}, {"member": "R = octadecyl", "rev-vdW-DF2": -3.96, "r²SCAN+rVV10": -4.18, "optB88-vdW": -4.35, "BEEF-vdW": -3.04}], "agreement": {"margin": 0.1, "all methods": {"on_each_member's_sign": {"agree": 4, "disagree": 0}, "on_each_pair's_order": {"agree": 5, "disagree": 0, "too_close_to_tell": 1}}, "r²SCAN+rVV10 against rev-vdW-DF2": {"on_each_member's_sign": {"agree": 4, "disagree": 0}, "on_each_pair's_order": {"agree": 5, "disagree": 0, "too_close_to_tell": 1}, "mean_difference": -0.215, "mean_absolute_difference_as_percent_of_the_mean_size": 6.7, "mean_absolute_difference_in_changes_between_members_as_percent_of_their_mean_size": 3.7}, "optB88-vdW against rev-vdW-DF2": {"on_each_member's_sign": {"agree": 4, "disagree": 0}, "on_each_pair's_order": {"agree": 5, "disagree": 0, "too_close_to_tell": 1}, "mean_difference": -0.1, "mean_absolute_difference_as_percent_of_the_mean_size": 5.7, "mean_absolute_difference_in_changes_between_members_as_percent_of_their_mean_size": 39.0}, "BEEF-vdW against rev-vdW-DF2": {"on_each_member's_sign": {"agree": 4, "disagree": 0}, "on_each_pair's_order": {"agree": 5, "disagree": 0, "too_close_to_tell": 1}, "mean_difference": 0.75, "mean_absolute_difference_as_percent_of_the_mean_size": 23.3, "mean_absolute_difference_in_changes_between_members_as_percent_of_their_mean_size": 18.8}}}, {"quantity": "the change of work function, in eV", "methods_and_checks": ["Plane-wave PAW DFT in VASP 6.6.1, at 0 K with no vibrations. rev-vdW-DF2 relaxed the structures, and r²SCAN+rVV10, optB88-vdW and BEEF-vdW are single points on those. These calculations missed our marks against measured monolayers, as their changes of work function are off by 69 to 87%, mostly too negative, and their energies are unchecked. A second, harder search of 55 random layers found a packing over 0.1 eV lower for 3 of them, by up to 0.3 eV (16%). It moved their changes of work function, which depend strongly on the packing, by about 0.14 eV (12%) on average, and by up to 1.6 eV."], "members": [{"member": "R = butyl", "rev-vdW-DF2": -1.4, "r²SCAN+rVV10": -1.4, "optB88-vdW": -1.34, "BEEF-vdW": -1.23}, {"member": "R = phenyl", "rev-vdW-DF2": -1.28, "r²SCAN+rVV10": -1.26, "optB88-vdW": -1.24, "BEEF-vdW": -1.11}, {"member": "R = dodecyl", "rev-vdW-DF2": -1.42, "r²SCAN+rVV10": -1.42, "optB88-vdW": -1.38, "BEEF-vdW": -1.25}, {"member": "R = octadecyl", "rev-vdW-DF2": -1.37, "r²SCAN+rVV10": -1.37, "optB88-vdW": -1.33, "BEEF-vdW": -1.21}], "agreement": {"margin": 0.3, "all methods": {"on_each_member's_sign": {"agree": 4, "disagree": 0}, "on_each_pair's_order": {"agree": 0, "disagree": 0, "too_close_to_tell": 6}}, "r²SCAN+rVV10 against rev-vdW-DF2": {"on_each_member's_sign": {"agree": 4, "disagree": 0}, "on_each_pair's_order": {"agree": 0, "disagree": 0, "too_close_to_tell": 6}, "mean_difference": 0.005, "mean_absolute_difference_as_percent_of_the_mean_size": 0.4, "mean_absolute_difference_in_changes_between_members_as_percent_of_their_mean_size": null}, "optB88-vdW against rev-vdW-DF2": {"on_each_member's_sign": {"agree": 4, "disagree": 0}, "on_each_pair's_order": {"agree": 0, "disagree": 0, "too_close_to_tell": 6}, "mean_difference": 0.045, "mean_absolute_difference_as_percent_of_the_mean_size": 3.3, "mean_absolute_difference_in_changes_between_members_as_percent_of_their_mean_size": null}, "BEEF-vdW against rev-vdW-DF2": {"on_each_member's_sign": {"agree": 4, "disagree": 0}, "on_each_pair's_order": {"agree": 0, "disagree": 0, "too_close_to_tell": 6}, "mean_difference": 0.167, "mean_absolute_difference_as_percent_of_the_mean_size": 12.2, "mean_absolute_difference_in_changes_between_members_as_percent_of_their_mean_size": null}}}]}